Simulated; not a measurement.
{"what": "One F atom of 25 eV hits bare Cu(111), along the normal, as an ion from a plasma would", "aimed_at": "a point 0.1 Å from the highest Cu atom", "series": "Other records change one of the energy, the projectile, the angle, the aim and the surface.", "method": "Born–Oppenheimer dynamics on r²SCAN forces from plane-wave PAW DFT in VASP, at a cutoff of 400 eV, with the PAW files Cu and F_GW_new, the Γ point, Gaussian smearing of 0.2 eV and no dipole correction. Our script moved the atoms by velocity Verlet, with a varying time step. The slab was relaxed in r²SCAN, to forces of 0.03 eV/Å, and starts at rest, with no thermal or zero-point motion. The F arrives as a neutral atom with 25 eV far from the surface, and stands for an ion that has been neutralised on its way in. It starts 1.0 Å beyond a bond's length, without spin, which the metal would soon quench, and at the speed that gives the total energy of the spin-polarised atom far away. The atoms at the slab's back are on weak springs, with friction and a mass of at least 16 daltons, so that they take up the shock as a deep solid would. Atoms over 5.2 Å to the side of the first contact have a weaker friction, which takes up what would have spread sideways, unless the projectile has touched them or they're off their sites. Spin-polarised states are tried as atoms come loose, but only for H and for those with two or more unpaired electrons when free, and not always for fast ones, which can be taken out from 1 Å beyond a bond's length. If a trial's state is lower, and the atom or group that gains the moment is loose, that gets the difference back as motion, having been pulled back by too high a state. Otherwise the difference is lost. Whatever comes clear of the slab is taken out of the cell, and its energy is corrected for the rest of its way by calculating it and the slab apart. The run ends 60 fs after the last atom had 1 eV or was on its way out, or at a limit of time or steps. It goes on for up to 510 fs after the hardest collision while a halogen, or a projectile heavier than He, is driven in and most of the energy is potential, since it may then rebound. This one first stopped at 173 fs, and was continued in case a displaced atom had been slow only at its turning point. If a bond has changed, an atom other than H is over 2 Å from its place, or the slab has gained or lost an atom, it's then relaxed with its back held, which is a sudden quench.", "surface": "The slab was cut from the bulk crystal, with 5 atomic layers. The lowest 2 are held at the bulk's places. For this impact it was repeated sideways, to 2.58 times the area. The cell is Cu₁₅₅, over 170 Å², and 8.2 Å thick. Here only 31 atoms count as its back, and the rest are free.", "known_errors": "This is one trajectory, and no yield or mean. The first collision changes smoothly with the aim and the energy, but what leaves and what damage stays can change wholly with a shift of a few tenths of an Å, as a real surface's vibrations would bring. The surface is undamaged, where one under a plasma is soon disordered. The electrons stay in their ground state, so an ion's neutralisation energy and any heating of the electrons are left out. The usual cells' sizes and frictions were tested with the learned potential NEP89 and a ZBL repulsion, on 780 impacts of Ar at 25 to 75 eV on 13 surfaces, against cells of about 800 to 1,500 atoms, which for the amorphous ones were wider but no deeper. The projectile's fate was the same in 97%, and the energy that it kept differed by a mean 0.4% of the impact's. Where either cell lost an atom off its top, both lost as many in about 70%. The counts of broken bonds differed by 28% of their mean. This sort of impact hasn't been checked against measurements.", "depths": "Depths count down from the host's top, which is the highest atom of its own elements in the slab at rest, outside any loose molecule, and are negative above that. Bonds are judged by distance.", "first_atoms_near_the_line_of_flight_in_r²SCAN": [{"atom": "Cu", "depth_Å": 0.0, "off_the_line_by_Å": 0.1, "bonded_to": "9 Cu", "its_shortest_bond_Å": 2.51, "Bader_charge_e": -0.03}, {"atom": "Cu", "depth_Å": 2.08, "off_the_line_by_Å": 1.36, "bonded_to": "12 Cu", "its_shortest_bond_Å": 2.52, "Bader_charge_e": 0.03}, {"atom": "Cu", "depth_Å": 2.08, "off_the_line_by_Å": 1.47, "bonded_to": "12 Cu", "its_shortest_bond_Å": 2.52, "Bader_charge_e": 0.03}, {"atom": "Cu", "depth_Å": 2.08, "off_the_line_by_Å": 1.53, "bonded_to": "12 Cu", "its_shortest_bond_Å": 2.51, "Bader_charge_e": 0.03}], "outcome_in_r²SCAN": "The F is reflected, and keeps 6.50 eV (26.0% of its energy). Nothing else leaves within 611 fs. No bond is left broken or new.", "the_trajectory_in_r²SCAN": {"fs": 611, "steps": 162, "the_projectile's_greatest_depth_Å": -1.01, "its_closest_approaches_Å": {"Cu": 1.08}, "what_came_clear": [{"what": "F", "through": "the top", "clear_after_fs": 25, "kinetic_energy_far_away_eV": 6.5, "degrees_from_the_normal": 21, "turned_by_degrees": 159, "cost_of_the_rest_of_its_way_when_taken_out_eV": 2.51}], "greatest_kinetic_energy_of_one_of_the_slab's_atoms_eV": {"Cu": {"in_the_trajectory": 18.31, "from_a_head-on_collision_of_two_free_atoms": 17.72}}, "where_the_energy_is_at_the_end_eV": {"the_motion_of_all_that_left": 6.5, "the_motion_of_all_that_stayed": 3.13, "potential_energy": 3.66, "taken_up_by_friction": 12.2, "lost_by_the_total's_error": -0.49}, "some_steps": {"columns": ["fs", "the projectile's depth, Å", "its kinetic energy, eV", "its nearest atom, Å", "the slab's kinetic energy, eV", "the potential energy, eV"], "rows": [[0.5, -2.81, 26.91, "Cu 2.81", 0.0, -1.91], [4.3, -2.18, 28.1, "Cu 2.18", 0.0, -3.15], [8.0, -1.55, 27.32, "Cu 1.55", 0.0, -2.46], [12.5, -1.01, 0.62, "Cu 1.08", 5.87, 18.7], [15.0, -1.1, 5.97, "Cu 1.32", 15.98, 2.9], [21.7, -1.72, 9.47, "Cu 2.45", 16.48, -0.82], [62.6, null, null, null, 8.13, 10.45], [575.2, null, null, null, 3.76, 3.4]]}}, "the_hardest_collision": {"about": "The step with the greatest force on the projectile, before anything had left. Its potential energy counts from the slab at rest and the projectile far away, and is a single point in each method on r²SCAN's structures. ", "fs": 12.5, "depth_Å": -1.01, "nearest_atom": "Cu", "distance_Å": 1.08, "r²SCAN_force_eV_per_Å": 118.2, "the_projectile's_kinetic_energy_eV": 0.62, "potential_energy_eV": {"r²SCAN": 18.71, "r²SCAN+rVV10": 18.6, "PBEsol": 17.82, "RPBE": 19.42}, "the_methods'_spread": "1.60 eV, which is 6% of the impact's energy", "potential_energy_in_tests_eV": {"r²SCAN with a cutoff of 600 eV": 18.61}}, "starting_structure": {"about": "36 atoms at and beneath the first contact, relaxed in r²SCAN. All places are in Cartesian Å, with x and y from the aim, and z from the host's top. The line of flight crosses x = y = 0 at z = 0.00.", "cell": [[13.081, 5.035, 0.0], [-10.901, 8.811, 0.0], [0.0, 0.0, 22.2]], "atoms": ["Cu -0.09 -0.03 0.00", "Cu 2.09 1.22 0.00", "Cu 2.09 -1.29 0.00", "Cu -0.09 2.49 0.00", "Cu -0.09 -2.56 0.00", "Cu -2.28 1.22 0.00", "Cu -2.27 -1.29 0.00", "Cu 4.27 -0.04 0.00", "Cu 2.09 3.74 0.00", "Cu 2.09 -3.81 0.00", "Cu -2.27 3.74 0.00", "Cu -2.28 -3.81 0.00", "Cu -4.45 -0.04 0.00", "Cu 4.27 2.48 0.00", "Cu 4.28 -2.56 0.00", "Cu -0.09 5.00 0.00", "Cu -0.09 -5.07 0.00", "Cu -4.45 2.49 0.00", "Cu 1.36 -0.03 -2.08", "Cu -0.82 1.22 -2.08", "Cu -0.82 -1.29 -2.08", "Cu 1.36 2.49 -2.08", "Cu 1.37 -2.55 -2.08", "Cu -3.00 -0.03 -2.08", "Cu 3.55 1.23 -2.08", "Cu 3.54 -1.29 -2.08", "Cu -0.82 3.75 -2.08", "Cu -3.00 2.49 -2.08", "Cu -0.81 -3.81 -2.08", "Cu -3.00 -2.55 -2.08", "Cu 0.64 1.23 -4.15", "Cu 0.64 -1.29 -4.16", "Cu -1.54 -0.03 -4.16", "Cu 2.82 -0.04 -4.15", "Cu -1.55 2.49 -4.16", "Cu -1.55 -2.55 -4.15"]}, "run_times": ["r²SCAN relaxation in VASP (155 atoms): 2,697 s on 32 vCPUs (Intel Xeon).", "single points of a free atom or molecule in VASP, in several spin states (r²SCAN), 2 runs (1 atoms): 80 to 84 s each on 16 vCPUs (AMD EPYC).", "a leg of a r²SCAN trajectory in VASP, 3 runs (156 atoms): 2,619 to 12,194 s each on 32 vCPUs (AMD EPYC, Intel Xeon).", "r²SCAN relaxation in VASP, after an impact (155 atoms): 5,713 s on 32 vCPUs (Intel Xeon).", "single points in VASP (r²SCAN, r²SCAN+rVV10, PBEsol, RPBE), 2 runs (155 to 156 atoms): 1,201 to 1,386 s each on 32 vCPUs (AMD EPYC).", "single points of a free atom or molecule in VASP, in several spin states (r²SCAN, r²SCAN+rVV10, PBEsol, RPBE) (1 atoms): 267 s on 16 vCPUs (AMD EPYC).", "r²SCAN single point in VASP, with Bader's charges by critic2 (155 atoms): 992 s on 32 vCPUs (Intel Xeon).", "single point in VASP (r²SCAN), 2 runs (155 to 156 atoms): 721 to 2,288 s each on 32 vCPUs (AMD EPYC, Intel Xeon)."]}